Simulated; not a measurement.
{"formula": "Rb2LiYAt6", "space_group": "Fm-3m", "property": "relaxed structure and formation energy", "method": {"name": "r²SCAN+rVV10", "program": "our DFT code", "known_error": "On compounds with a large volume per atom in our tests, it missed measured formation enthalpies by 0.06 eV per atom and volumes by 1.7% on average."}, "notes": ["A learned potential took the relaxation's first steps, and DFT finished it. No distortion of lower symmetry was looked for, except any that an order of spins or orbitals brings, so the crystal may be unstable against one.", "The values with spin–orbit coupling rest on a further run, with no atom moved. All the others leave it out. In our tests on six compounds, our DFT code and VASP differed by 0.01 eV per atom on average in the coupling's effect on the formation energy.", "The hull is built from a list of measured and predicted phases of these elements, in the same method. Most of those were relaxed by a learned potential and then loosely by DFT, which in a few left the potential's cell as it was.", "Our list of phases has no other structure of this formula, so none was compared.", "Nearly all the compounds of At from which the hull is built are copies of like elements' compounds, so a missing competing phase is likelier than usual.", "Spin–orbit coupling, left out unless a result names it, is strong in At. In our r²SCAN tests it raised four astatides' formation energies by 0.2 eV per At atom, lowered KAtF₄'s by as much, and narrowed the astatides' gaps by up to 0.9 eV.", "Astatine has no stable isotope, so this crystal is radioactive.", "The gap in r²SCAN+rVV10 is typically 20 to 30% too narrow, by our tests.", "With spin–orbit coupling a gap in r²SCAN+rVV10 is usually too narrow, so it needn't be nearer the real one than the gap without."], "structure": {"cell": {"a": 12.141}, "sites": [["Rb", "8c", 0.25, 0.25, 0.25], ["Li", "4a", 0, 0, 0], ["Y", "4b", 0.5, 0.5, 0.5], ["At", "24e", 0.2464, 0, 0]], "relaxed_in": "r²SCAN+rVV10", "before_relaxation": {"source": "a guess, made by putting other elements into another crystal's structure, with its cell estimated from like compounds, by learned potentials and a fit to DFT's volumes", "space_group": "Fm-3m", "cell": {"a": 12.173}, "sites": [["Rb", "8c", 0.25, 0.25, 0.25], ["Li", "4a", 0, 0, 0], ["Y", "4b", 0.5, 0.5, 0.5], ["At", "24e", 0.2461, 0, 0]]}}, "values": {"formation_energy_eV_per_atom": -1.339, "energy_above_hull_meV_per_atom": 42, "band_gap_eV": 2.96, "gap_is_direct": true, "least_direct_gap_eV": 2.96, "density_g_per_cm3": 5.67, "volume_Å3_per_atom": 44.74, "magnetic_order": "none", "formation_energy_with_spin_orbit_eV_per_atom": -1.213, "band_gap_with_spin_orbit_eV": 2.37, "least_direct_gap_with_spin_orbit_eV": 2.37, "dimensions_of_bonding": 3, "is_polar": false, "nearest_neighbours_Å": {"Li–At": 2.99, "Y–At": 3.08, "Rb–At": 4.29}, "neighbours": {"Rb": "12 At at 4.29 Å [RbAt₁₂ cuboctahedron]", "Li": "6 At at 2.99 Å [LiAt₆ octahedron]", "Y": "6 At at 3.08 Å [YAt₆ octahedron]", "At": "1 Li at 2.99 Å, 1 Y at 3.08 Å and 4 Rb at 4.29 Å"}, "lowest_mixture_of_other_formulas": [{"formula": "Rb2YAt5", "space_group": "Pnma", "share_of_atoms": 0.8, "formation_energy_eV_per_atom": -1.439, "structure_is_by_analogy": true}, {"formula": "LiAt", "space_group": "P6_3/mmc", "share_of_atoms": 0.2, "formation_energy_eV_per_atom": -1.147, "structure_is_by_analogy": true}], "energy_above_that_mixture_meV_per_atom": 42}, "notes_on_the_results": {"notes": ["The formation energy is relative to bcc Rb, bcc Li, hcp Y (ferromagnetic in r²SCAN+rVV10, unlike the real metal; the moments lower that metal by about 40 meV per Y atom) and solid At₂ (a calculated form, as the solid has never been made).", "The relaxed crystal is itself among the listed phases, one built by analogy with a form of Rb₂LiYI₆.", "No moments survive from a start with parallel spins.", "The band gap is direct, at Γ."]}, "run_times": {"relaxation_and_ground_state": ["The learned potential PET-MAD, first guess at the structure, which DFT may not use (10 atoms): 13 s on 4 vCPUs (Intel Xeon).", "Our DFT code, r²SCAN+rVV10 single point, 2 runs (10 atoms): 16 s (16 k-points) and 39 s (3×3×3 k-mesh, spin-polarised) on 4 vCPUs (Intel Xeon).", "Our DFT code, r²SCAN+rVV10 relaxation (10 atoms, 3×3×3 k-mesh, 14 steps): 5.4 min on 4 vCPUs (Intel Xeon).", "Our DFT code, r²SCAN+rVV10 relaxation (10 atoms, 5×5×5 k-mesh, 2 steps): 32 s on 16 vCPUs (Intel Xeon).", "Our DFT code, r²SCAN+rVV10 single point with band energies, 2 runs (10 atoms, 3×3×3 k-mesh): 18 s (bands at 2 k-points) and 63 s (bands at 22 k-points) on 4 vCPUs (Intel Xeon).", "Our DFT code, r²SCAN+rVV10+SOC single point with band energies, 2 runs (10 atoms, 16 k-points): 48 s (bands at 6 k-points) and 3.2 min (with a search for the band edges over many further k-points) on 16 vCPUs (Intel Xeon).", "Together these used 1.7 vCPU-hours."]}}